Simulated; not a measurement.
{"series": "Ordered monolayers: R–SH → RS* + ½ H₂; bare TiN(100); 4.48 molecules per nm²", "what_changes": "the tail", "about": "These values are gathered from the members' own records, and the series may have further members that aren't given here. A pair of members is compared in the methods that have both. The methods disagree on it if two put it in opposite orders, each by more than any stated margin, and it's otherwise too close to tell if one is within that margin. Signs are counted likewise. A percentage is null where the mean size is within the margin. Agreement between methods doesn't show that they're right.", "quantities": [{"quantity": "the energy of the equation, per molecule, in eV", "methods_and_checks": ["Plane-wave PAW DFT in VASP 6.6.1, at 0 K with no vibrations. rev-vdW-DF2 relaxed the structures, and r²SCAN+rVV10, optB88-vdW and BEEF-vdW are single points on those. These calculations missed our marks against measured monolayers, as their changes of work function are off by 69 to 87%, mostly too negative, and their energies are unchecked. A second, harder search of 55 random layers found a packing over 0.1 eV lower for 3 of them, by up to 0.3 eV (16%). It moved their changes of work function, which depend strongly on the packing, by about 0.14 eV (12%) on average, and by up to 1.6 eV."], "members": [{"member": "R = ethyl", "rev-vdW-DF2": -1.25, "r²SCAN+rVV10": -1.39, "optB88-vdW": -1.39, "BEEF-vdW": -0.96}, {"member": "R = butyl", "rev-vdW-DF2": -1.42, "r²SCAN+rVV10": -1.57, "optB88-vdW": -1.63, "BEEF-vdW": -1.07}, {"member": "R = phenyl", "rev-vdW-DF2": -1.37, "r²SCAN+rVV10": -1.53, "optB88-vdW": -1.59, "BEEF-vdW": -0.92}, {"member": "R = benzyl", "rev-vdW-DF2": -1.49, "r²SCAN+rVV10": -1.67, "optB88-vdW": -1.74, "BEEF-vdW": -1.12}, {"member": "R = octyl", "rev-vdW-DF2": -1.78, "r²SCAN+rVV10": -1.94, "optB88-vdW": -2.13, "BEEF-vdW": -1.35}, {"member": "R = 11-aminoundecyl", "rev-vdW-DF2": -2.14, "r²SCAN+rVV10": -2.29, "optB88-vdW": -2.62, "BEEF-vdW": -1.72}, {"member": "R = 11-hydroxyundecyl", "rev-vdW-DF2": -2.15, "r²SCAN+rVV10": -2.33, "optB88-vdW": -2.63, "BEEF-vdW": -1.64}, {"member": "R = undec-10-enyl", "rev-vdW-DF2": -1.98, "r²SCAN+rVV10": -2.15, "optB88-vdW": -2.43, "BEEF-vdW": -1.58}, {"member": "R = undecyl", "rev-vdW-DF2": -2.05, "r²SCAN+rVV10": -2.22, "optB88-vdW": -2.51, "BEEF-vdW": -1.54}, {"member": "R = 12,12,12-trifluorododecyl", "rev-vdW-DF2": -2.13, "r²SCAN+rVV10": -2.34, "optB88-vdW": -2.66, "BEEF-vdW": -1.64}, {"member": "R = biphenyl-4-yl", "rev-vdW-DF2": -1.68, "r²SCAN+rVV10": -1.88, "optB88-vdW": -2.04, "BEEF-vdW": -1.1}, {"member": "R = dodecyl", "rev-vdW-DF2": -2.14, "r²SCAN+rVV10": -2.32, "optB88-vdW": -2.63, "BEEF-vdW": -1.61}, {"member": "R = octadecyl", "rev-vdW-DF2": -2.68, "r²SCAN+rVV10": -2.86, "optB88-vdW": -3.4, "BEEF-vdW": -2.01}], "agreement": {"margin": 0.1, "all methods": {"on_each_member's_sign": {"agree": 13, "disagree": 0}, "on_each_pair's_order": {"agree": 58, "disagree": 0, "too_close_to_tell": 20}}, "r²SCAN+rVV10 against rev-vdW-DF2": {"on_each_member's_sign": {"agree": 13, "disagree": 0}, "on_each_pair's_order": {"agree": 64, "disagree": 0, "too_close_to_tell": 14}, "mean_difference": -0.172, "mean_absolute_difference_as_percent_of_the_mean_size": 9.2, "mean_absolute_difference_in_changes_between_members_as_percent_of_their_mean_size": 4.9}, "optB88-vdW against rev-vdW-DF2": {"on_each_member's_sign": {"agree": 13, "disagree": 0}, "on_each_pair's_order": {"agree": 64, "disagree": 0, "too_close_to_tell": 14}, "mean_difference": -0.395, "mean_absolute_difference_as_percent_of_the_mean_size": 21.2, "mean_absolute_difference_in_changes_between_members_as_percent_of_their_mean_size": 39.0}, "BEEF-vdW against rev-vdW-DF2": {"on_each_member's_sign": {"agree": 13, "disagree": 0}, "on_each_pair's_order": {"agree": 58, "disagree": 0, "too_close_to_tell": 20}, "mean_difference": 0.462, "mean_absolute_difference_as_percent_of_the_mean_size": 24.7, "mean_absolute_difference_in_changes_between_members_as_percent_of_their_mean_size": 25.1}}}, {"quantity": "the change of work function, in eV", "methods_and_checks": ["Plane-wave PAW DFT in VASP 6.6.1, at 0 K with no vibrations. rev-vdW-DF2 relaxed the structures, and r²SCAN+rVV10, optB88-vdW and BEEF-vdW are single points on those. These calculations missed our marks against measured monolayers, as their changes of work function are off by 69 to 87%, mostly too negative, and their energies are unchecked. A second, harder search of 55 random layers found a packing over 0.1 eV lower for 3 of them, by up to 0.3 eV (16%). It moved their changes of work function, which depend strongly on the packing, by about 0.14 eV (12%) on average, and by up to 1.6 eV."], "members": [{"member": "R = ethyl", "rev-vdW-DF2": 0.9, "r²SCAN+rVV10": 1.11, "optB88-vdW": 0.94, "BEEF-vdW": 1.05}, {"member": "R = butyl", "rev-vdW-DF2": 0.86, "r²SCAN+rVV10": 1.07, "optB88-vdW": 0.9, "BEEF-vdW": 1.01}, {"member": "R = phenyl", "rev-vdW-DF2": 0.59, "r²SCAN+rVV10": 0.78, "optB88-vdW": 0.62, "BEEF-vdW": 0.73}, {"member": "R = benzyl", "rev-vdW-DF2": 1.17, "r²SCAN+rVV10": 1.4, "optB88-vdW": 1.21, "BEEF-vdW": 1.32}, {"member": "R = octyl", "rev-vdW-DF2": 0.87, "r²SCAN+rVV10": 1.08, "optB88-vdW": 0.93, "BEEF-vdW": 1.02}, {"member": "R = 11-aminoundecyl", "rev-vdW-DF2": 1.12, "r²SCAN+rVV10": 1.33, "optB88-vdW": 1.18, "BEEF-vdW": 1.29}, {"member": "R = 11-hydroxyundecyl", "rev-vdW-DF2": 0.87, "r²SCAN+rVV10": 1.08, "optB88-vdW": 0.93, "BEEF-vdW": 1.03}, {"member": "R = undec-10-enyl", "rev-vdW-DF2": 1.48, "r²SCAN+rVV10": 1.72, "optB88-vdW": 1.52, "BEEF-vdW": 1.62}, {"member": "R = undecyl", "rev-vdW-DF2": 0.87, "r²SCAN+rVV10": 1.09, "optB88-vdW": 0.92, "BEEF-vdW": 1.02}, {"member": "R = 12,12,12-trifluorododecyl", "rev-vdW-DF2": 2.75, "r²SCAN+rVV10": 2.98, "optB88-vdW": 2.81, "BEEF-vdW": 2.91}, {"member": "R = biphenyl-4-yl", "rev-vdW-DF2": 0.64, "r²SCAN+rVV10": 0.84, "optB88-vdW": 0.69, "BEEF-vdW": 0.8}, {"member": "R = dodecyl", "rev-vdW-DF2": 0.87, "r²SCAN+rVV10": 1.08, "optB88-vdW": 0.92, "BEEF-vdW": 1.02}, {"member": "R = octadecyl", "rev-vdW-DF2": 0.87, "r²SCAN+rVV10": 1.08, "optB88-vdW": 0.92, "BEEF-vdW": 1.02}], "agreement": {"margin": 0.3, "all methods": {"on_each_member's_sign": {"agree": 13, "disagree": 0}, "on_each_pair's_order": {"agree": 28, "disagree": 0, "too_close_to_tell": 50}}, "r²SCAN+rVV10 against rev-vdW-DF2": {"on_each_member's_sign": {"agree": 13, "disagree": 0}, "on_each_pair's_order": {"agree": 29, "disagree": 0, "too_close_to_tell": 49}, "mean_difference": 0.214, "mean_absolute_difference_as_percent_of_the_mean_size": 20.1, "mean_absolute_difference_in_changes_between_members_as_percent_of_their_mean_size": 2.9}, "optB88-vdW against rev-vdW-DF2": {"on_each_member's_sign": {"agree": 13, "disagree": 0}, "on_each_pair's_order": {"agree": 29, "disagree": 0, "too_close_to_tell": 49}, "mean_difference": 0.0485, "mean_absolute_difference_as_percent_of_the_mean_size": 4.5, "mean_absolute_difference_in_changes_between_members_as_percent_of_their_mean_size": 2.3}, "BEEF-vdW against rev-vdW-DF2": {"on_each_member's_sign": {"agree": 13, "disagree": 0}, "on_each_pair's_order": {"agree": 28, "disagree": 0, "too_close_to_tell": 50}, "mean_difference": 0.152, "mean_absolute_difference_as_percent_of_the_mean_size": 14.3, "mean_absolute_difference_in_changes_between_members_as_percent_of_their_mean_size": 1.8}}}]}